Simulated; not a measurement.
{"formula": "La2Zn3Sn6", "space_group": "Cmcm", "property": "plasma frequency and Fermi velocity", "method": {"name": "r²SCAN", "program": "The DFT code and BoltzTraP2 26.3.1", "known_error": "In our tests on 28 metals, its plasma frequencies missed the measured ones by 13% in the median and were mostly too high, most of all in the magnets Fe and FeSn, at 1.7 and 2.6 times the measured."}, "notes": ["BoltzTraP2 interpolated the bands from 8990 irreducible k-points. The sums over the Fermi surface are at 300 K, without spin–orbit coupling. The plasma frequency is Drude's, unscreened. All electrons are taken to have one mean free path λ, which isn't calculated. Correlations that make electrons heavier are left out."], "values": {"plasma_frequency_eV": 3.28, "rms_fermi_velocity_1e5_m_per_s": 6.45, "resistivity_times_mean_free_path_1e-16_ohm_m2": 32.3, "lowest_plasma_frequency_eV": 1.54, "highest_plasma_frequency_eV": 3.94, "resistivity_times_mean_free_path_along_best_axis_1e-16_ohm_m2": 23.1, "resistivity_times_mean_free_path_along_worst_axis_1e-16_ohm_m2": 109}, "structure": {"cell": {"a": 6.47, "b": 26.336, "c": 6.477}, "sites": [["La", "4c", 0, 0.0988, 0.25], ["La", "4c", 0, 0.3999, 0.25], ["Zn", "4c", 0, 0.8487, 0.25], ["Zn", "8e", 0.2773, 0, 0], ["Sn", "4c", 0, 0.5673, 0.25], ["Sn", "4c", 0, 0.9486, 0.25], ["Sn", "16h", 0.2282, 0.3038, 0.5224]], "relaxed_in": "r²SCAN", "starting_structure": "a guess, made by putting other elements into another crystal's structure, and relaxing or resizing it with learned potentials"}, "ground_state": {"method": "r²SCAN", "program": "dft", "energy_above_hull_meV_per_atom": 0, "magnetic_order": "none"}, "notes_on_the_results": {"notes": ["The plasma frequency is 3.94 eV along c, 3.80 along a and 1.54 along b, with a root mean square of 3.28. On their own k-mesh, these sums have 0.25 states per eV and atom at the Fermi level.", "The resistivity times λ is 23.1 × 10⁻¹⁶ Ω m² along c, 24.6 along a and 109 along b, with a harmonic mean of 32.3."]}, "run_times": {"this_property": ["r²SCAN single point with band energies, 21 runs (22 atoms, 72 k-points): from 21 s (bands at 40 k-points) to 11 min (bands at 1,284 k-points) on 16 vCPUs, summing to 78 min.", "BoltzTraP2, band interpolation and Boltzmann transport, 5 runs (22 atoms): from 2 s (6 bands, 40 irreducible k-points) to 10 s (8 bands, 1,283 irreducible k-points) on 4 vCPUs (Intel Xeon), summing to 23 s.", "BoltzTraP2, band interpolation and Boltzmann transport, 2 runs (22 atoms, 8 bands): 38 s (3,392 irreducible k-points) and 4.6 min (8,990 irreducible k-points) on 32 vCPUs (Intel Xeon).", "Together these used 24 vCPU-hours."]}}